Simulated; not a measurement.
{"formula": "Ca3AuIn3Sn2", "space_group": "P-62m", "property": "orbital make-up of the electronic states", "method": {"name": "r²SCAN, with Löwdin's projections of the states", "program": "our DFT code", "known_error": "In our tests on 61 crystals, our DFT code and VASP agreed within 0.05 eV on a centre and 1 point on a share nine times in ten, but another choice of orbitals often changes a share by 10 to 60% of itself, and typically moves a centre by 0.1 eV, or by 0.3 for an early metal's d and 0.7 for a metal's p."}, "notes": ["Our DFT code projects the states on free atoms' orbitals, made orthogonal by Löwdin's method, and our own script averages over energy, so counts and shares are approximate.", "A shell's centre is the mean energy of the middle 80% of its filled states, over all its element's atoms, and its marks are the means around their 10% and 90% points. Its count includes its share of the bonds, so a formally empty shell has one too.", "Energies are from the Fermi level, and states are counted down to −12 eV, or −17 for In 5s, In 5p, Sn 5s and Sn 5p. A shell may have gaps between its marks, so its centre is a mean and needn't be a level. Weight in a distant band can pull a mark far out, and the centre too.", "Densities of states are of both spins, and are converged to about 5%, except beside narrow peaks and in dips. Those at the Fermi level are averaged over about 0.1 eV, so beside a steep edge they take in its tail.", "The rest of the states lies in shells that aren't named, such as most elements' outer s, or in no orbital, as between the atoms. Most metals' empty p shells aren't projected on, so their neighbours' counts and shares take in part of that weight.", "The empty d shell of Ca is projected on for the shares, and not for the counts.", "The d shell of Ca is wide enough to take in part of the neighbours' states, so its weight at the Fermi level can be too high.", "These states are calculated without spin–orbit coupling, which would split Au 5d, In 5p and Sn 5p."], "values": {"filled_shells": {"Au 5d": {"electrons_per_atom": 9.6, "centre_eV": -4.99, "lower_mark_eV": -5.7, "upper_mark_eV": -4.2}, "In 5s": {"electrons_per_atom": 1.3, "centre_eV": -5.74, "lower_mark_eV": -8.8, "upper_mark_eV": -1.5}, "In 5p": {"electrons_per_atom": 2.4, "centre_eV": -3.1, "lower_mark_eV": -7.5, "upper_mark_eV": -0.7}, "Sn 5s": {"electrons_per_atom": 1.5, "centre_eV": -7.48, "lower_mark_eV": -9.0, "upper_mark_eV": -3.5}, "Sn 5p": {"electrons_per_atom": 3.5, "centre_eV": -2.22, "lower_mark_eV": -5.2, "upper_mark_eV": -0.7}}, "states_at_the_fermi_level_per_eV_per_atom": 0.19, "mean_states_per_eV_per_atom_in_ranges_from_the_fermi_level": {"−1.5 to 0 eV": 0.45, "−0.3 to 0 eV": 0.22, "0 to 0.3 eV": 0.18, "0 to 1.5 eV": 0.37}, "shares_at_the_fermi_level_percent": {"In 5p": 27, "Ca 3d": 22, "Sn 5p": 21, "In 5s": 15, "Sn 5s": 4, "Au 5d": 4, "the rest": 6}, "states_at_the_fermi_level_per_eV_per_atom_of_its_element": {"Ca 3d": 0.13, "Au 5d": 0.068, "In 5s": 0.086, "In 5p": 0.16, "Sn 5s": 0.036, "Sn 5p": 0.19}}, "structure": {"cell": {"a": 7.665, "c": 4.587}, "sites": [["Ca", "3f", 0.4062, 0, 0], ["Au", "1a", 0, 0, 0], ["In", "3g", 0.761, 0, 0.5], ["Sn", "2d", "1/3", "2/3", 0.5]], "relaxed_in": "r²SCAN", "starting_structure": "a guess, made by putting other elements into a known structure and scaling its cell"}, "ground_state": {"method": "r²SCAN", "program": "our DFT code", "energy_above_hull_meV_per_atom": 0, "magnetic_order": "none"}, "notes_on_the_results": {"notes": ["Within 1.5 eV of the Fermi level the density of states, per eV and atom and averaged over about 0.1 eV, is highest (0.68) at −0.85 eV. It stays above half of that from −2.83 to −0.53 eV, which reaches beyond those 1.5 eV. Within 1.5 eV of the Fermi level it is lowest (0.18) at +0.15 eV."]}, "run_times": {"this_property": ["Our DFT code, r²SCAN single point with density of states, 2 runs (9 atoms, 288 k-points, 1,400-point k-mesh for the density of states): 28 to 34 s each on 16 vCPUs (AMD EPYC).", "Of these, the runs added for the analysis of the shells (methods run: r²SCAN) used 9.1 vCPU-minutes.", "Of these, the runs added for the analysis of the Fermi level (methods run: r²SCAN) used 7.5 vCPU-minutes.", "A calculation may also rest on runs that weren't added for it."]}}